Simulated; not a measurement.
{"formula": "K3Cm(PO4)2", "space_group": "P2_1/m", "property": "effective masses", "method": {"name": "r²SCAN without spin–orbit coupling or phonons, as the bare bands' conductivity masses, averaged over each edge's carriers at 300 K", "program": "The DFT code and BoltzTraP2 26.3.1"}, "notes": ["A carrier's mass is the harmonic mean over directions.", "The distance to the next band is the least at one k-point, among the states within 0.1 eV of the edge.", "The moments are held in their order, which a real crystal may have lost at 300 K. Another order, even of nearly the same energy, can halve or double a heavy mass.", "Values are capped at 50 mₑ. A heavier mass is only rough, and the interpolation's noise can make it far too light.", "In reality an actinide's 5f bands are much changed by spin–orbit coupling and by correlation, which are left out, so the figures for any edge that is made of them are only a rough guide.", "Coordinates of k are in the reciprocal axes of the conventional cell.", "The remaining notes are on the crystal's structure and ground state.", "Nearly all the compounds of Cm from which the hull is built are copies of like elements' compounds, so a missing competing phase is likelier than usual.", "The gap in r²SCAN is typically 20 to 30% too narrow, by our tests.", "With spin–orbit coupling a gap in r²SCAN is usually too narrow, so it needn't be nearer the real one than the gap without.", "r²SCAN can choose the wrong magnetic order, or give one to a crystal that really has none."], "caution": "Some of these results are doubtful; see the notes after them.", "values": {"electron_mass_mₑ": "over 50", "electron_masses_by_direction_mₑ": {"along b": 41, "along a": "over 50", "along c": "over 50"}, "electron_density_of_states_mass_mₑ": 23, "effective_density_of_conduction_states_at_300_K_per_cm3": 2.7e+21, "conduction_bottom_at": "zone-boundary point k = (0.5, 0, −0.5)", "distance_to_the_next_conduction_band_of_its_spin_eV": 0.02, "hole_mass_mₑ": 13, "hole_masses_by_direction_mₑ": {"along b": 5.2, "at 5° from c": 40, "at 5° from the normal to the bc plane": "over 50"}, "hole_density_of_states_mass_mₑ": 14, "effective_density_of_valence_states_at_300_K_per_cm3": 1.3e+21, "valence_top_at": "zone-boundary point k = (0.5, 0, 0)", "distance_to_the_next_valence_band_of_its_spin_eV": 0.06}, "structure": {"cell": {"a": 7.424, "b": 5.649, "c": 9.527, "beta": 90.83}, "sites": [["K", "2e", 0.0073, 0.25, 0.1903], ["K", "2e", 0.2999, 0.25, 0.9172], ["K", "2e", 0.8629, 0.25, 0.593], ["Cm", "2e", 0.5066, 0.25, 0.292], ["P", "2e", 0.3051, 0.25, 0.5742], ["P", "2e", 0.7348, 0.25, 0.9134], ["O", "2e", 0.216, 0.25, 0.4262], ["O", "2e", 0.5105, 0.25, 0.5525], ["O", "2e", 0.678, 0.25, 0.069], ["O", "2e", 0.9391, 0.25, 0.8996], ["O", "4f", 0.2484, 0.0268, 0.6562], ["O", "4f", 0.3447, 0.5272, 0.1598]], "relaxed_in": "r²SCAN", "starting_structure": "a guess, made by putting other elements into another crystal's structure, with its cell estimated from like compounds, by learned potentials and a fit to DFT's volumes"}, "ground_state": {"method": "r²SCAN", "program": "dft", "energy_above_hull_meV_per_atom": 0, "magnetic_order": "antiferromagnetic", "kind_of_order_is_decided_in_this_method": false}, "notes_on_the_results": {"notes": ["The conduction band comes within 0.02 eV of its bottom at the zone-boundary point k = (0.5, 0, 0) too.", "Electrons, whose edge lies at the zone-boundary point k = (0.5, 0, −0.5): 40.7 mₑ along b, 1700 along a and 13000 along c, with a harmonic mean of 120. Their band comes within 0.02 eV of that edge at the zone-boundary point k = (0.5, 0, 0), where the gap counts as direct. Their density-of-states mass, with all bands and valleys, is 22.8 mₑ. At the edge's own wavevector, the next band of its spin lies 0.08 eV higher. Among the states within 0.1 eV of the edge, that vertical distance falls to about 0.02 eV.", "Holes, whose edge lies at the zone-boundary point k = (0.5, 0, 0): 5.22 mₑ along b, 40.4 at 5° from c and 130 at 5° from the normal to the bc plane, with a harmonic mean of 13.4. Their density-of-states mass, with all bands and valleys, is 13.6 mₑ. At the edge's own wavevector, the next band of its spin lies 0.13 eV lower. Among the states within 0.1 eV of the edge, that vertical distance falls to about 0.06 eV.", "HSE06 puts the conduction bottom at Γ, so the electrons' masses may differ from these.", "HSE06 puts the valence top at zone-boundary point k = (0, 0.5, 0.5), so the holes' masses may differ from these.", "The remaining notes are on the crystal's structure and ground state.", "The magnetic order is undecided, since the lowest states are too close to rank with confidence.", "The gap depends on the order: in r²SCAN and on the same k-points, another state, with a net moment of 7.0 μB per formula unit, has a gap that is 0.08 eV narrower."], "on_the_method": {"known_error": "We have no test on magnets or on bands as narrow as its electrons' and holes', whose masses depend strongly on the functional, and whose real carriers often hop as small polarons."}}, "run_times": {"this_property": ["r²SCAN single point with band energies, 6 runs (28 atoms, 96 k-points, spin-polarised): from 57 s (bands at 1 k-point) to 8.3 min (bands at 320 k-points) on 16 vCPUs, summing to 28 min.", "BoltzTraP2, band interpolation and Boltzmann transport (28 atoms, 30 bands, 249 irreducible k-points): 8 s on 4 vCPUs (AMD EPYC).", "Together these used 7.6 vCPU-hours."]}}